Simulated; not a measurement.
{"material": "P6₃/mmc Mo₂GaC(0001) on P6₃/mmc MgMoN₂(10-10)", "family": "metals on semiconductors and insulators", "design": {"substrate": "MgMoN2", "film": "Mo2GaC", "fit": 1}, "method": "One abrupt interface between two stoichiometric slabs in vacuum, at 0 K, with the film strained to the substrate. Indices are on the axes of each space group's standard setting. Each crystal was relaxed beforehand in r²SCAN+rVV10 in VASP. The learned potential PET-MAD ranked its faces and endings, and with D3 chose the arrangement, and but for magnetic metals and some other magnets set the film's thinning and inner displacements and each slab's far face, which DFT holds as they are. r²SCAN+rVV10 in our DFT code (PAW, 480 eV, dipole correction) relaxed up to 6 Å on each side of the interface, and the same atoms of each slab alone, for up to three pairs of endings. The values are those of the pair with the highest work of separation less the cost of its two cuts, which is the potential's less what the bare slabs gain in DFT. Band edges are those of the unstrained bulk crystals in HSE06, plus any spin–orbit shift from r²SCAN in VASP, lined up by the atoms' potentials in each slab's middle, and followed to the interface along any field there.", "check_against_measurements": {"summary": "The barriers were compared with published measurements on 249 pairs, whatever face was measured and with a pair's two barriers related by its measured gap, and were 0.45 eV off for electrons and 0.53 for holes (root mean square), with the largest misses on wide gaps. Their differences between two substrates under one metal beat predicting none, though for electrons only narrowly without the gaps of over 5 eV, but those between two metals on one substrate didn't: they were 0.44 eV off against 0.38, though 70% of those measured at 0.2 eV or more had the right sign. The works were compared with those of 62 pairs, mostly from liquid drops on ceramics or glass and then raised by 28% (the median by which the solid metals' calculated surface energies exceed their liquids' measured surface tensions), and were 0.76 J/m² too high on average, most of all on nitrides, SiC and diamond, and their differences were worse than predicting none (1.04 against 0.54 J/m²). The dipole is unchecked. Where two metals' barriers were calculated to differ by 0.65 eV or more, the measured difference was typically a third of that, so a ranking of metals is the calculation's, and may not hold in real contacts. The 25 electron barriers that were calculated at 0.6 eV or less, with 1.5 eV or more for holes, were 0.5 eV too low on average. About a fifth of the library was added after this comparison: most of its magnets, ordered alloys and semimetals, every crystal of over 24 atoms, and those with Pr, Nd or a noble gas. Eleven electron barriers with those metals, seven of them Cr's, were then 0.77 eV off, or 0.43 without Cr on BN, which was 2.2 eV too low. Three more were stopped unfinished.", "properties": {"electron barrier": {"bar": "missed, with an error in a change of substrate of 0.63 eV, against a bar of 0.40 and 1.31 for predicting no change", "least_change_taken_as_resolved": "0.65 eV"}, "hole barrier": {"bar": "missed, with an error in a change of substrate of 0.80 eV, against a bar of 0.40 and 1.71 for predicting no change", "least_change_taken_as_resolved": "0.8 eV"}}, "failed": {"a barrier's change between two metals on one substrate": "an error of 0.44 eV, against a bar of 0.40 and 0.38 for predicting no change", "work of separation": "an error in a change of 1.04 J/m², against a bar of 0.45 and 0.54 for predicting no change"}}, "known_limit": "Against measurements of liquid metals on crystals with a gap, this method's works of separation did worse than predicting no change. They are those of ideal, clean faces, and can be many times the measured ones, above all on diamond, SiC and nitrides.", "warnings": ["Nothing tests whether the two crystals would react, or whether this interface could be grown. Other faces, endings or oxygen contents can give very different values."], "caution": "Some of these results are doubtful; see the notes after them.", "substrate": {"formula": "MgMoN2", "space_group": "P6_3/mmc", "lattice_lengths_A": [2.906, 2.906, 10.504], "face": "(10-10)", "cells_in_the_ending": 1, "outer_planes_before_relaxing": "Mo, N₂ at 0.8 Å, Mg₂ at 1.7 Å, MoN₂ at 2.5 Å", "hse06_gap_eV": 1.28, "r2scan_rvv10_gap_without_spin_orbit_coupling_eV": 0.87, "spin_orbit_coupling_included": true, "bare_ionisation_energy_eV": 3.5, "bare_electron_affinity_eV": 2.23}, "film": {"formula": "Mo2GaC", "space_group": "P6_3/mmc", "lattice_lengths_A": [3.046, 3.046, 13.104], "face": "(0001)", "cells_in_the_ending": 1, "outer_planes_before_relaxing": "Mo, C at 1.2 Å, Mo at 2.3 Å", "note": "The lattice lengths are the unstrained crystal's, and the bare levels the strained film's.", "bare_work_function_eV": 4.87}, "fit": "4 cells of Mo₂GaC(0001) on 1 of MgMoN₂(10-10), with [11-20] along [1-210], in 30.5 Å² and 104 atoms; the film is strained by −0.4% and −4.6% in the plane and +3.7% along its normal", "values": {"electron_barrier_eV": 1.42, "hole_barrier_eV": -0.14, "work_of_separation_J_per_m2": 2.21, "shortest_distance_across_A": 2.31, "interface_dipole_eV": 1.23}, "standard_errors": {"work_of_separation_J_per_m2": 0.01, "electron_barrier_eV": 0.2, "hole_barrier_eV": 0.2, "interface_dipole_eV": 0.22, "shortest_distance_across_A": 0.18}, "definitions": {"electron_barrier_eV": "The substrate's conduction edge less the Fermi level.", "hole_barrier_eV": "The Fermi level less the substrate's valence edge.", "work_of_separation_J_per_m2": "The energy to part the interface into two relaxed slabs, with the film still strained.", "shortest_distance_across_A": "The shortest distance between an atom of the substrate and one of the film.", "interface_dipole_eV": "How far joining raises the film's levels against the substrate's, from where a common vacuum level puts them.", "standard_errors": "Rough allowances for tied endings, a field in a slab, charge in r²SCAN's bands or a semimetal's gap on the k-mesh. They aren't statistical, and leave out the method's own error."}, "search": ["the learned potential PET-MAD, with D3's dispersion, relaxed 32 placings of 2 pairs of endings, and has a work of separation of 2.55 J/m² for this one", "MgMoN₂ ends, before relaxing and in one cell of its face, in Mo, N₂ at 0.8 Å, Mg₂ at 1.7 Å, MoN₂ at 2.5 Å", "Mo₂GaC ends, before relaxing and in one cell of its face, in Mo, C at 1.2 Å, Mo at 2.3 Å"], "other_endings": ["in the same DFT with Mo₂GaC ending in Ga, Mo at 2.1 Å, which ranks 0.02 J/m² behind: electron barrier 1.47 eV, hole barrier −0.20 eV, dipole +1.04 eV and work of separation 2.18 J/m² (its joined cell's furthest atom, of Mo, moved 0.15 Å; less sure, for charge in r²SCAN's own bands, a negative barrier and states deep in a bare slab's gap)", "another pair of endings ties with the first, in this ranking or in the potential's alone, so its values could have come first"], "bonding": "shortest distance across 2.31 Å (Mo–N, the film's atom first); contacts within 1.17 times their covalent radii and 0.7 Å of both atoms' shortest: Mo–N 3.3 per nm² at 2.31 Å, Mo–Mo 9.8 per nm² at 2.50–2.94 Å", "structure": {"cell_A": [[2.906, 0.0, 0.0], [0.0, 10.504, 0.0], [0.0, 0.0, 50.4]], "symbols": "Mo N N Mg Mg Mo N N Mo N N Mg Mg Mo N N Mo N N Mg Mg Mo N N Mo N N Mg Mg Mo N N Mo N N Mg Mg Mo N N Mo N N Mg Mg Mo N N Mo N N Mg Mg Mo N N Mo N N Mg Mg Mo N N Mo N N Mg Mg N N Mo Ga Mo C Mo Ga Mo C Mo Ga Mo C Mo Ga Mo C Mo Ga Mo C Mo Ga Mo C Mo Ga Mo C Mo Ga Mo C Mo", "substrate_atoms": 72, "positions_from_the_learned_potential_A": [[2.9, 7.88, 7.01], [1.45, 6.57, 7.63], [1.45, 9.18, 7.63], [2.91, 0.06, 8.46], [2.91, 5.2, 8.46], [1.45, 7.88, 9.36], [1.45, 3.92, 9.3], [1.45, 1.33, 9.3], [0.0, 2.63, 10.07], [2.91, 6.6, 10.17], [2.91, 9.16, 10.17], [1.45, 0.02, 10.97], [1.45, 5.23, 10.97], [0.0, 7.88, 11.83], [0.0, 3.89, 11.82], [0.0, 1.36, 11.82], [1.45, 2.63, 12.65], [1.45, 6.59, 12.65], [1.45, 9.17, 12.65], [0.0, 0.0, 13.49], [0.0, 5.25, 13.49], [1.45, 7.88, 14.33], [1.45, 3.92, 14.33], [1.45, 1.33, 14.33], [0.0, 2.63, 15.17], [0.0, 6.59, 15.17], [0.0, 9.17, 15.17], [1.45, 0.0, 16.0], [1.45, 5.25, 16.0], [0.0, 7.88, 16.84], [0.0, 3.92, 16.84], [0.0, 1.33, 16.84], [1.45, 2.63, 17.68], [1.45, 6.59, 17.68], [1.45, 9.17, 17.68], [0.0, 0.0, 18.52], [0.0, 5.25, 18.52], [1.45, 7.88, 19.36], [1.45, 3.92, 19.36], [1.45, 1.33, 19.36], [0.0, 2.63, 20.2], [0.0, 6.59, 20.2], [0.0, 9.17, 20.2], [1.45, 0.0, 21.04], [1.45, 5.25, 21.04], [2.91, 7.88, 21.88], [2.91, 3.92, 21.88], [2.91, 1.33, 21.88], [1.45, 2.63, 22.72], [1.45, 6.59, 22.72], [1.45, 9.17, 22.72], [0.0, 0.0, 23.56], [0.0, 5.25, 23.56], [1.45, 7.87, 24.41], [1.45, 3.92, 24.37], [1.45, 1.34, 24.36], [2.9, 2.63, 25.18], [0.0, 6.6, 25.23], [0.0, 9.13, 25.24], [1.45, 10.46, 26.1], [1.45, 5.27, 26.1], [0.0, 7.83, 26.99], [2.9, 3.92, 26.88], [2.91, 1.35, 26.8], [1.45, 2.62, 27.62], [1.45, 6.54, 27.77], [1.45, 9.13, 27.75], [0.0, 10.29, 28.71], [2.9, 5.33, 28.73], [1.45, 3.87, 29.53], [1.45, 1.27, 29.17], [0.0, 2.46, 30.0], [2.89, 3.37, 43.39], [1.44, 4.22, 41.27], [2.89, 5.13, 40.05], [2.89, 3.42, 38.81], [1.44, 4.3, 36.67], [2.89, 3.51, 34.54], [2.89, 5.15, 33.13], [1.44, 4.3, 31.79], [1.44, 0.75, 43.39], [2.89, 1.6, 41.27], [1.44, 2.51, 40.05], [1.44, 0.79, 38.81], [2.89, 1.68, 36.67], [1.44, 0.77, 34.58], [1.44, 2.66, 33.33], [2.9, 1.65, 32.33], [2.89, 8.62, 43.39], [1.44, 9.48, 41.27], [2.89, 10.39, 40.05], [2.89, 8.67, 38.81], [1.44, 9.55, 36.67], [2.9, 8.62, 34.54], [2.89, 10.32, 33.32], [1.44, 9.47, 32.08], [1.44, 6.0, 43.39], [2.89, 6.85, 41.27], [1.44, 7.76, 40.05], [1.44, 6.04, 38.81], [2.89, 6.93, 36.67], [1.45, 6.0, 34.46], [1.44, 7.76, 33.22], [2.9, 6.87, 32.0]], "relaxed_positions_A": [[2.9, 7.88, 7.01], [1.45, 6.57, 7.63], [1.45, 9.18, 7.63], [2.91, 0.06, 8.46], [2.91, 5.2, 8.46], [1.45, 7.88, 9.36], [1.45, 3.92, 9.3], [1.45, 1.33, 9.3], [0.0, 2.63, 10.07], [2.91, 6.6, 10.17], [2.91, 9.16, 10.17], [1.45, 0.02, 10.97], [1.45, 5.23, 10.97], [0.0, 7.88, 11.83], [0.0, 3.89, 11.82], [0.0, 1.36, 11.82], [1.45, 2.63, 12.65], [1.45, 6.59, 12.65], [1.45, 9.17, 12.65], [0.0, 0.0, 13.49], [0.0, 5.25, 13.49], [1.45, 7.88, 14.33], [1.45, 3.92, 14.33], [1.45, 1.33, 14.33], [0.0, 2.63, 15.17], [0.0, 6.59, 15.17], [0.0, 9.17, 15.17], [1.45, 0.0, 16.0], [1.45, 5.25, 16.0], [0.0, 7.88, 16.84], [0.0, 3.92, 16.84], [0.0, 1.33, 16.84], [1.45, 2.63, 17.68], [1.45, 6.59, 17.68], [1.45, 9.17, 17.68], [0.0, 0.0, 18.52], [0.0, 5.25, 18.52], [1.45, 7.88, 19.36], [1.45, 3.92, 19.36], [1.45, 1.33, 19.36], [0.0, 2.63, 20.2], [0.0, 6.59, 20.2], [0.0, 9.17, 20.2], [1.45, 0.0, 21.04], [1.45, 5.25, 21.04], [2.91, 7.88, 21.88], [2.91, 3.92, 21.88], [2.91, 1.33, 21.88], [1.45, 2.63, 22.72], [1.45, 6.59, 22.72], [1.45, 9.17, 22.72], [0.0, 0.0, 23.56], [0.0, 5.25, 23.56], [1.45, 7.87, 24.41], [1.45, 3.92, 24.37], [1.45, 1.34, 24.38], [2.91, 2.64, 25.2], [0.0, 6.6, 25.25], [0.0, 9.14, 25.25], [1.45, 10.48, 26.09], [1.45, 5.27, 26.11], [0.0, 7.85, 26.99], [2.91, 3.91, 26.89], [2.91, 1.35, 26.83], [1.45, 2.63, 27.65], [1.45, 6.55, 27.77], [1.45, 9.15, 27.73], [-0.0, 10.34, 28.67], [2.91, 5.34, 28.76], [1.45, 3.88, 29.6], [1.45, 1.28, 29.23], [0.0, 2.45, 30.06], [2.89, 3.33, 43.45], [1.44, 4.18, 41.33], [2.89, 5.09, 40.11], [2.89, 3.38, 38.87], [1.44, 4.26, 36.73], [2.89, 3.47, 34.59], [2.9, 5.13, 33.19], [1.44, 4.23, 31.89], [1.44, 0.7, 43.45], [2.9, 1.56, 41.33], [1.44, 2.46, 40.11], [1.44, 0.75, 38.87], [2.89, 1.63, 36.73], [1.44, 0.72, 34.67], [1.44, 2.61, 33.4], [2.89, 1.59, 32.41], [2.89, 8.58, 43.45], [1.44, 9.43, 41.33], [2.89, 10.34, 40.11], [2.89, 8.63, 38.87], [1.44, 9.51, 36.73], [2.89, 8.56, 34.63], [2.89, 10.29, 33.46], [1.44, 9.45, 32.23], [1.44, 5.96, 43.45], [2.9, 6.81, 41.33], [1.44, 7.72, 40.11], [1.44, 6.0, 38.87], [2.89, 6.89, 36.73], [1.44, 5.97, 34.51], [1.44, 7.73, 33.32], [2.89, 6.87, 32.1]], "largest_force_eV_per_A": 0.035}, "notes_on_the_results": {"warnings": ["Alone, the slab of MgMoN₂ has states deep in its gap, as a face that isn't fully reconstructed does. Its bare levels, the dipole and the work may therefore be far from a real surface's.", "The Fermi level has reached r²SCAN's own valence band, whose carriers hold it back, so the barriers are less sure. The edges are read just behind the relaxed atoms.", "A negative barrier's size isn't reliable, since the edges were corrected after the charge had settled, and the k-mesh misses the band's extremum. It means that there is little or no barrier, and that the other is about the gap."]}, "run_times": ["structure search with the learned potential PET-MAD and D3 (104 atoms): 166 s on 16 vCPUs (AMD EPYC).", "r²SCAN+rVV10 potentials and edges of a bulk crystal in our DFT code (8 atoms): 4 s on 16 vCPUs (AMD EPYC).", "HSE06 band edges of a bulk crystal in our DFT code (8 atoms): 5 s on 16 vCPUs (AMD EPYC).", "r²SCAN+rVV10 relaxation of a slab in our DFT code, 5 runs (32 to 104 atoms): 50 to 396 s each on 16 vCPUs (AMD EPYC, Intel Xeon).", "r²SCAN+rVV10 single point of a slab in our DFT code, 5 runs (32 to 104 atoms): 26 to 540 s each on 16 vCPUs (AMD EPYC, Intel Xeon)."]}